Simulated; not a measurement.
{"material": "Fm-3m PrH₂(111) on Cmcm AgCuS(100)", "family": "metals on semiconductors and insulators", "design": {"substrate": "AgCuS", "film": "PrH2", "fit": 1}, "method": "One abrupt interface between two stoichiometric slabs in vacuum, at 0 K, with the film strained to the substrate. Indices are on the axes of each space group's standard setting. Each crystal was relaxed beforehand in r²SCAN+rVV10 in VASP. The learned potential PET-MAD ranked its faces and endings, and with D3 chose the arrangement, and but for magnetic metals and some other magnets set the film's thinning and inner displacements and each slab's far face, which DFT holds as they are. r²SCAN+rVV10 in our DFT code (PAW, 480 eV, dipole correction) relaxed up to 6 Å on each side of the interface, and the same atoms of each slab alone, for up to three pairs of endings. The values are those of the pair with the highest work of separation less the cost of its two cuts, which is the potential's less what the bare slabs gain in DFT. Band edges are those of the unstrained bulk crystals in HSE06, plus any spin–orbit shift from r²SCAN in VASP, lined up by the atoms' potentials in each slab's middle, and followed to the interface along any field there.", "check_against_measurements": {"summary": "The barriers were compared with published measurements on 249 pairs, whatever face was measured and with a pair's two barriers related by its measured gap, and were 0.45 eV off for electrons and 0.53 for holes (root mean square), with the largest misses on wide gaps. Their differences between two substrates under one metal beat predicting none, though for electrons only narrowly without the gaps of over 5 eV, but those between two metals on one substrate didn't: they were 0.44 eV off against 0.38, though 70% of those measured at 0.2 eV or more had the right sign. The works were compared with those of 62 pairs, mostly from liquid drops on ceramics or glass and then raised by 28% (the median by which the solid metals' calculated surface energies exceed their liquids' measured surface tensions), and were 0.76 J/m² too high on average, most of all on nitrides, SiC and diamond, and their differences were worse than predicting none (1.04 against 0.54 J/m²). The dipole is unchecked. Where two metals' barriers were calculated to differ by 0.65 eV or more, the measured difference was typically a third of that, so a ranking of metals is the calculation's, and may not hold in real contacts. The 25 electron barriers that were calculated at 0.6 eV or less, with 1.5 eV or more for holes, were 0.5 eV too low on average. About a fifth of the library was added after this comparison: most of its magnets, ordered alloys and semimetals, every crystal of over 24 atoms, and those with Pr, Nd or a noble gas. Eleven electron barriers with those metals, seven of them Cr's, were then 0.77 eV off, or 0.43 without Cr on BN, which was 2.2 eV too low. Three more were stopped unfinished.", "properties": {"electron barrier": {"bar": "missed, with an error in a change of substrate of 0.63 eV, against a bar of 0.40 and 1.31 for predicting no change", "least_change_taken_as_resolved": "0.65 eV"}, "hole barrier": {"bar": "missed, with an error in a change of substrate of 0.80 eV, against a bar of 0.40 and 1.71 for predicting no change", "least_change_taken_as_resolved": "0.8 eV"}}, "failed": {"a barrier's change between two metals on one substrate": "an error of 0.44 eV, against a bar of 0.40 and 0.38 for predicting no change", "work of separation": "an error in a change of 1.04 J/m², against a bar of 0.45 and 0.54 for predicting no change"}}, "known_limit": "Against measurements of liquid metals on crystals with a gap, this method's works of separation did worse than predicting no change. They are those of ideal, clean faces, and can be many times the measured ones, above all on diamond, SiC and nitrides.", "warnings": ["The 4f electrons of Pr are held in the core, as for a trivalent atom, by pslibrary's PAW files with an added f projector that was set by agreement with VASP.", "Nothing tests how far the two crystals would react in time, or whether this interface could be grown. Other faces, endings or oxygen contents can give very different values."], "caution": "Some of these results are doubtful; see the notes after them.", "substrate": {"formula": "AgCuS", "space_group": "Cmcm", "lattice_lengths_A": [3.934, 6.718, 8.112], "face": "(100)", "cells_in_the_ending": 1, "outer_planes_before_relaxing": "Ag₂Cu₂S₂, Ag₂Cu₂S₂ at 2.0 Å", "on_the_relaxed_bare_face": "each element's outermost atom lies at a depth of 0.0 Å for S, 0.6 Å for Ag and 1.0 Å for Cu", "hse06_gap_eV": 1.13, "r2scan_rvv10_gap_without_spin_orbit_coupling_eV": 0.47, "spin_orbit_coupling_included": true, "bare_ionisation_energy_eV": 5.39, "bare_electron_affinity_eV": 4.26}, "film": {"formula": "PrH2", "space_group": "Fm-3m", "lattice_lengths_A": [5.542, 5.542, 5.542], "face": "(111)", "cells_in_the_ending": 1, "outer_planes_before_relaxing": "H, Pr at 0.8 Å, H at 1.6 Å", "on_the_relaxed_bare_face": "each element's outermost atom lies at a depth of 0.0 Å for H and 0.9 Å for Pr", "note": "The lattice lengths are the unstrained crystal's, and the bare levels the strained film's.", "bare_work_function_eV": 2.84}, "fit": "4 cells of PrH₂(111) on 1 of AgCuS(100), with [1-21] along [010], in 54.5 Å² and 120 atoms; the film is strained by +3.5% and −1.0% in the plane and −0.4% along its normal", "values": {"electron_barrier_eV": 0.51, "hole_barrier_eV": 0.62, "work_of_separation_J_per_m2": 1.91, "shortest_distance_across_A": 1.72, "interface_dipole_eV": -1.93}, "standard_errors": {"electron_barrier_eV": 0.2, "hole_barrier_eV": 0.2, "interface_dipole_eV": 0.2}, "definitions": {"electron_barrier_eV": "The substrate's conduction edge less the Fermi level.", "hole_barrier_eV": "The Fermi level less the substrate's valence edge.", "work_of_separation_J_per_m2": "The energy to part the interface into two relaxed slabs, with the film still strained.", "shortest_distance_across_A": "The shortest distance between an atom of the substrate and one of the film.", "interface_dipole_eV": "How far joining raises the film's levels against the substrate's, from where a common vacuum level puts them.", "standard_errors": "Rough allowances for tied endings, a field in a slab, charge in r²SCAN's bands or a semimetal's gap on the k-mesh. They aren't statistical, and leave out the method's own error."}, "search": ["the learned potential PET-MAD, with D3's dispersion, relaxed 32 placings, and has a work of separation of 2.19 J/m² for this one", "AgCuS ends, before relaxing and in one cell of its face, in Ag₂Cu₂S₂, Ag₂Cu₂S₂ at 2.0 Å", "PrH₂ ends, before relaxing and in one cell of its face, in H, Pr at 0.8 Å, H at 1.6 Å", "the potential has no spin, and was given La in place of Pr"], "other_endings": [], "bonding": "shortest distance across 1.72 Å (H–Cu, the film's atom first); contacts within 1.17 times their covalent radii and 0.7 Å of both atoms' shortest: H–Cu 1.8 per nm² at 1.72 Å, Pr–S 16.5 per nm² at 2.81–3.09 Å, Pr–Ag 5.5 per nm² at 3.17–3.47 Å, Pr–Cu 3.7 per nm² at 3.22–3.57 Å", "structure": {"cell_A": [[6.718, 0.0, 0.0], [0.0, 8.112, 0.0], [0.0, 0.0, 48.0]], "symbols": "Ag Ag Cu Cu S S Ag Ag Cu Cu S S Ag Ag Cu Cu S S Ag Ag Cu Cu S S Ag Ag Cu Cu S S Ag Ag Cu Cu S S Ag Ag Cu Cu S S Ag Ag Cu Cu S S Ag Ag Cu Cu S S Ag Ag Cu Cu S S Ag Ag Cu Cu S S Ag Ag Cu Cu S S H Pr H H Pr H H Pr H H Pr H H Pr H H Pr H H Pr H H Pr H H Pr H H Pr H H Pr H H Pr H H Pr H H Pr H H Pr H H Pr H", "substrate_atoms": 72, "positions_from_the_learned_potential_A": [[3.38, 4.06, 7.26], [3.35, 8.11, 7.28], [0.24, 6.07, 7.68], [6.48, 2.03, 7.69], [2.16, 6.08, 6.73], [4.56, 2.02, 6.74], [6.67, 4.05, 9.36], [0.05, 8.1, 9.34], [2.53, 6.08, 8.93], [4.18, 2.03, 8.94], [5.28, 6.11, 9.05], [1.44, 2.05, 9.06], [3.36, 4.06, 10.88], [3.37, 8.11, 10.86], [6.36, 6.09, 11.05], [0.34, 2.03, 11.06], [1.97, 6.09, 11.08], [4.74, 2.03, 11.08], [0.0, 4.06, 13.02], [0.0, 0.0, 13.02], [3.08, 6.08, 13.02], [3.64, 2.03, 13.02], [5.36, 6.08, 13.02], [1.36, 2.03, 13.02], [3.36, 4.06, 14.99], [3.36, 0.0, 14.99], [6.44, 6.08, 14.99], [0.28, 2.03, 14.99], [2.0, 6.08, 14.99], [4.72, 2.03, 14.99], [0.0, 4.06, 16.96], [0.0, 0.0, 16.96], [3.08, 6.08, 16.96], [3.64, 2.03, 16.96], [5.36, 6.08, 16.96], [1.36, 2.03, 16.96], [3.36, 4.06, 18.92], [3.36, 0.0, 18.92], [6.44, 6.08, 18.92], [0.28, 2.03, 18.92], [2.0, 6.08, 18.92], [4.72, 2.03, 18.92], [0.0, 4.06, 20.89], [0.0, 0.0, 20.89], [3.08, 6.08, 20.89], [3.64, 2.03, 20.89], [5.36, 6.08, 20.89], [1.36, 2.03, 20.89], [3.36, 4.06, 22.86], [3.36, 0.0, 22.86], [6.44, 6.08, 22.86], [0.28, 2.03, 22.86], [2.0, 6.08, 22.86], [4.72, 2.03, 22.86], [6.33, 4.04, 24.57], [5.57, 0.47, 26.08], [3.25, 5.96, 24.79], [4.15, 2.42, 24.98], [5.47, 6.43, 24.79], [0.83, 1.76, 25.02], [2.1, 3.8, 25.76], [2.82, 0.29, 25.66], [6.71, 6.09, 26.66], [0.05, 2.58, 27.14], [2.21, 6.14, 26.87], [5.36, 1.58, 28.72], [4.64, 4.28, 26.73], [1.4, 0.24, 28.07], [4.01, 7.78, 28.23], [3.47, 2.08, 27.44], [5.35, 5.84, 28.56], [1.79, 3.27, 28.63], [5.29, 5.63, 41.27], [3.02, 1.58, 40.36], [4.1, 7.66, 39.62], [3.01, 1.58, 38.02], [4.1, 7.66, 37.16], [5.18, 5.64, 36.33], [4.09, 7.68, 34.71], [5.15, 5.64, 33.91], [2.91, 1.59, 33.11], [5.09, 5.69, 31.51], [2.9, 5.59, 30.18], [3.91, 7.68, 30.15], [5.29, 1.58, 41.27], [3.02, 5.63, 40.36], [4.1, 3.6, 39.62], [3.01, 5.64, 38.02], [4.1, 3.61, 37.16], [5.18, 1.58, 36.33], [4.08, 3.61, 34.7], [5.2, 1.59, 33.93], [2.89, 5.63, 33.01], [5.08, 1.55, 31.59], [2.91, 1.62, 30.62], [4.02, 3.65, 30.66], [1.93, 7.66, 41.27], [6.38, 3.6, 40.36], [0.75, 1.57, 39.62], [6.37, 3.61, 38.02], [0.74, 1.58, 37.16], [1.82, 7.66, 36.33], [0.75, 1.58, 34.71], [1.83, 7.65, 33.9], [6.25, 3.64, 32.99], [1.87, 7.59, 31.45], [6.24, 7.69, 30.61], [0.64, 1.62, 31.31], [1.93, 3.6, 41.27], [6.38, 7.66, 40.36], [0.75, 5.63, 39.62], [6.37, 7.67, 38.02], [0.74, 5.64, 37.16], [1.82, 3.61, 36.33], [0.72, 5.64, 34.7], [1.81, 3.63, 33.91], [6.27, 7.66, 33.07], [1.81, 3.72, 31.53], [6.3, 3.65, 30.48], [0.67, 5.68, 30.61]], "relaxed_positions_A": [[3.38, 4.06, 7.26], [3.35, 8.11, 7.28], [0.24, 6.07, 7.68], [6.48, 2.03, 7.69], [2.16, 6.08, 6.73], [4.56, 2.02, 6.74], [6.67, 4.05, 9.36], [0.05, 8.1, 9.34], [2.53, 6.08, 8.93], [4.18, 2.03, 8.94], [5.28, 6.11, 9.05], [1.44, 2.05, 9.06], [3.36, 4.06, 10.88], [3.37, 8.11, 10.86], [6.36, 6.09, 11.05], [0.34, 2.03, 11.06], [1.97, 6.09, 11.08], [4.74, 2.03, 11.08], [0.0, 4.06, 13.02], [0.0, 0.0, 13.02], [3.08, 6.08, 13.02], [3.64, 2.03, 13.02], [5.36, 6.08, 13.02], [1.36, 2.03, 13.02], [3.36, 4.06, 14.99], [3.36, 0.0, 14.99], [6.44, 6.08, 14.99], [0.28, 2.03, 14.99], [2.0, 6.08, 14.99], [4.72, 2.03, 14.99], [0.0, 4.06, 16.96], [0.0, 0.0, 16.96], [3.08, 6.08, 16.96], [3.64, 2.03, 16.96], [5.36, 6.08, 16.96], [1.36, 2.03, 16.96], [3.36, 4.06, 18.92], [3.36, 0.0, 18.92], [6.44, 6.08, 18.92], [0.28, 2.03, 18.92], [2.0, 6.08, 18.92], [4.72, 2.03, 18.92], [0.0, 4.06, 20.89], [0.0, 0.0, 20.89], [3.08, 6.08, 20.89], [3.64, 2.03, 20.89], [5.36, 6.08, 20.89], [1.36, 2.03, 20.89], [3.36, 4.06, 22.86], [3.36, 0.0, 22.86], [6.44, 6.08, 22.86], [0.28, 2.03, 22.86], [2.0, 6.08, 22.86], [4.72, 2.03, 22.86], [6.34, 4.11, 24.7], [5.15, 0.3, 26.3], [3.19, 6.05, 24.79], [4.23, 2.34, 25.02], [5.4, 6.37, 24.77], [0.31, 1.79, 25.19], [2.15, 3.61, 25.76], [2.45, 0.44, 25.59], [6.5, 6.09, 26.74], [0.65, 2.11, 27.55], [1.99, 6.06, 26.64], [5.47, 1.66, 28.81], [4.54, 4.22, 26.88], [1.78, -0.2, 28.3], [4.28, 7.8, 28.71], [3.4, 1.95, 27.55], [5.4, 5.77, 28.71], [2.04, 3.45, 28.83], [5.44, 5.68, 41.28], [3.17, 1.62, 40.37], [4.26, 7.7, 39.63], [3.16, 1.63, 38.03], [4.26, 7.71, 37.17], [5.34, 5.68, 36.33], [4.23, 7.71, 34.75], [5.29, 5.68, 33.99], [3.03, 1.64, 33.18], [5.29, 5.78, 31.63], [3.08, 5.61, 30.55], [4.11, 7.72, 30.42], [5.44, 1.62, 41.28], [3.17, 5.68, 40.37], [4.26, 3.65, 39.63], [3.16, 5.68, 38.03], [4.26, 3.65, 37.17], [5.34, 1.63, 36.33], [4.21, 3.65, 34.74], [5.31, 1.62, 34.01], [3.04, 5.67, 33.07], [5.2, 1.47, 31.7], [3.05, 1.66, 30.74], [4.2, 3.67, 31.06], [2.08, 7.71, 41.28], [6.53, 3.65, 40.37], [0.9, 1.62, 39.63], [6.52, 3.66, 38.03], [0.9, 1.63, 37.17], [1.98, 7.71, 36.33], [0.87, 1.62, 34.75], [1.97, 7.69, 34.0], [6.38, 3.67, 33.08], [2.05, 7.67, 31.59], [6.46, 7.74, 30.74], [0.78, 1.66, 31.28], [2.08, 3.65, 41.28], [6.53, 7.71, 40.37], [0.9, 5.68, 39.63], [6.52, 7.71, 38.03], [0.9, 5.68, 37.17], [1.98, 3.65, 36.33], [0.85, 5.69, 34.74], [1.94, 3.67, 34.0], [6.42, 7.7, 33.15], [1.9, 3.74, 31.68], [6.47, 3.7, 30.62], [0.84, 5.72, 30.77]], "largest_force_eV_per_A": 0.046}, "notes_on_the_results": {"warnings": ["The Fermi level has reached r²SCAN's own valence band, whose carriers hold it back, so the barriers are less sure. The edges are read just behind the relaxed atoms.", "The joined cell has rearranged, moving an atom of Ag in AgCuS by 2.9 Å and an atom of H in PrH₂ by 1.3 Å, and another search could end elsewhere.", "The crystals have begun to react or mix, and the values include that. These atoms have lost at least half of their shortest bonds to their own crystal, and are bonded to the other: 1 Ag of AgCuS (from S to Pr) and 1 S of AgCuS (from Ag to Pr)."]}, "run_times": ["structure search with the learned potential PET-MAD and D3 (120 atoms): 411 s on 16 vCPUs (AMD EPYC).", "r²SCAN+rVV10 potentials and edges of a bulk crystal in our DFT code (6 atoms): 9 s on 16 vCPUs (AMD EPYC).", "HSE06 band edges of a bulk crystal in our DFT code (6 atoms): 13 s on 16 vCPUs (AMD EPYC).", "r²SCAN+rVV10 relaxation of a slab in our DFT code, 3 runs (48 to 120 atoms): 51 to 1,416 s each on 16 vCPUs (AMD EPYC, Intel Xeon).", "r²SCAN+rVV10 single point of a slab in our DFT code, 3 runs (48 to 120 atoms): 37 to 420 s each on 16 vCPUs (Intel Xeon)."]}